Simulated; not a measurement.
{"property": "segregation of a dopant, solute or vacancy to a planar fault", "host": "InP", "host_structure": "zinc-blende", "fault": "coherent twin boundary on (1 1 1)", "guest": "Sn on a site of In, at a charge of +1", "series": ["Guests on sites of In at the coherent twin boundary on (1 1 1) in zinc-blende InP"], "definition": "A segregation energy is that of the cell with the guest at a site, less that with it at the reference, 8.2 Å from the fault's middle. A negative one means that the fault binds the guest. The twin is a rotated one, which keeps the crystal's polarity. The cell has a uniform background of opposite charge, and no free carriers. The record is for this charge alone, which needn't be the stable one. The fault is polar: in r²SCAN an electron's potential energy steps by +0.015 eV across it, as the height rises towards the cation face. So a positive guest lies 0.015 eV higher anywhere below the fault, until free carriers screen the step. Its energies are shifted to count from the crystal on the other side, with the repeated cell's own field taken out. Every method takes r²SCAN's step, so they agree more than they otherwise would. ", "method": "r²SCAN in VASP 6.6.1, with plane waves and PAW, in a fixed periodic cell of 240 sites, in which the faults lie 17 Å apart and the guest 14.6 Å from its images. The learned potential PET-MAD, which knows no charge, relaxed 20 starts, with the guest or its neighbours pushed off each site. r²SCAN relaxed every atom, from each ideal site, shaken and without symmetry. It took the PAW files P, In and Sn_d, and our own optimiser moved the atoms. Any Bader charges are critic2's, on VASP's grid, and any moments are within the PAW spheres. The plane waves had a cutoff of 350 eV, with Gaussian smearing of 0.01 eV, and energies are taken to zero width. The k-mesh was 2×2×1, shifted off Γ. Each final structure was run with and without spin, unless it had closed shells and a gap of over 0.4 eV, and the lower state kept. HSE06 and PBEsol repeated the main sites as single points on r²SCAN's structures, at 350 and 350 eV. The structures were scaled by 0.998 for PBEsol, which brings the pure host to that functional's own volume. HSE06 began from r²SCAN's spin, at the one k-point (¼, ¼, ¼) and with a coarser grid for the orbitals, and its energies add r²SCAN's change from those to its own mesh and grid. There is no spin–orbit coupling, and no vibration or temperature. Neighbours are listed out to 3.14 Å, or to 1.22 times the nearest one's distance if that is more. The clean fault's and the perfect crystal's values are from smaller cells, with their own meshes and cutoffs. VASP's warning BRMIX is harmless where it comes from starting a charged cell with neutral atoms' densities.", "known_errors": "No segregation energy has been checked against a measurement. Wider or longer cells moved ten guests' energies by 0.003 eV (3%) on average, and at most by 0.019. A search with about three times the starts, and harder shakes, changed one of 32 cases drawn at random by over 0.01 eV: an interstitial H, by 0.08. None of those guests had a lone pair. Any checks and tests that are quoted were made in another program, our DFT code, on like cells. On 33 cases in semiconductors, the two programs' segregation energies differed on average by 0.005 eV (2%) in r²SCAN and 0.004 (2%) in HSE06, and at most by 0.04 of 1.5 eV.", "segregation_energy_on_the_site_nearest_the_fault's_middle_eV": {"r2SCAN": 0.016, "HSE06": 0.017, "PBEsol": 0.014}, "agreement": "The methods agree on the sign. They span 0.003, or 19% of their mean size.", "lowest_site_near_the_fault": {"height_ang": 2.15, "segregation_energy_eV": {"r2SCAN": -0.001, "HSE06": -0.002, "PBEsol": -0.002}}, "sites": [{"height_ang": -1.29, "segregation_energy_eV": {"r2SCAN": 0.016, "HSE06": 0.017, "PBEsol": 0.014}, "r2SCAN": {"without_the_guest": {"stacking": "hexagonal", "neighbours_ang": "3 P at 2.576, 1 P at 2.582"}, "neighbours_ang": "4 P at 2.544", "move_off_the_site_ang": 0.0, "bader_charge_e": 1.0, "gap_on_a_mesh_that_misses_the_band_edges_eV": 1.52}}, {"height_ang": 2.15, "segregation_energy_eV": {"r2SCAN": -0.001, "HSE06": -0.002, "PBEsol": -0.002}, "r2SCAN": {"without_the_guest": {"stacking": "cubic", "neighbours_ang": "4 P at 2.574"}, "neighbours_ang": "4 P at 2.540", "move_off_the_site_ang": 0.0, "bader_charge_e": 1.0, "gap_on_a_mesh_that_misses_the_band_edges_eV": 1.53}}, {"height_ang": -4.73, "segregation_energy_eV": {"r2SCAN": 0.016}, "r2SCAN": {"without_the_guest": {"stacking": "cubic", "neighbours_ang": "4 P at 2.575"}, "neighbours_ang": "4 P at 2.542", "move_off_the_site_ang": 0.0, "bader_charge_e": 1.0, "gap_on_a_mesh_that_misses_the_band_edges_eV": 1.52}}, {"height_ang": 5.58, "segregation_energy_eV": {"r2SCAN": -0.001}, "r2SCAN": {"without_the_guest": {"stacking": "cubic", "neighbours_ang": "4 P at 2.575"}, "neighbours_ang": "4 P at 2.542", "move_off_the_site_ang": 0.0, "bader_charge_e": 1.0, "gap_on_a_mesh_that_misses_the_band_edges_eV": 1.53}}, {"height_ang": -8.16, "role": "the reference", "stands_at_eV": 0.015, "r2SCAN": {"without_the_guest": {"stacking": "cubic", "neighbours_ang": "4 P at 2.575"}, "neighbours_ang": "4 P at 2.542", "move_off_the_site_ang": 0.0, "bader_charge_e": 1.0, "gap_on_a_mesh_that_misses_the_band_edges_eV": 1.53}}], "clean_fault_r2SCAN": {"energy_mJ_per_m2": 8.3, "expansion_along_the_normal_ang": 0.007, "volume_for_each_site_ang3": 26.29}, "perfect_crystal_r2SCAN": {"space_group": "F-43m (216)", "unstrained_cell_to_which_the_indices_refer": {"a_ang": 5.946, "b_ang": 5.946, "c_ang": 5.946, "alpha": 90.0, "beta": 90.0, "gamma": 90.0}, "bulk_modulus_at_fixed_shape_and_sites_GPa": 70, "unstrained_gap_on_its_own_denser_mesh_eV": 0.94}, "structures_r2SCAN": {"about": "The atoms are those nearest the guest, in Å from it, with z along the fault's normal.", "cell_ang": [[12.614, -7.283, 0.0], [0.0, 14.566, 0.0], [0.0, 0.0, 34.347]], "at_a_height_of_-1.29_ang": ["Sn 0.000 0.000 0.000", "P 2.074 1.199 -0.851", "P 0.000 -2.396 -0.851", "P -2.076 1.199 -0.852", "P -0.002 0.001 2.547", "In 4.215 -0.025 0.020", "In -2.131 -3.638 0.020", "In 2.131 -3.638 0.021", "In 2.085 3.666 0.020", "In -4.217 -0.025 0.020", "In -2.087 3.666 0.020", "In -0.001 -2.410 -3.466", "In 2.087 1.207 -3.466", "In 2.125 1.228 3.436", "In -0.002 -2.455 3.437", "In -2.089 1.207 -3.466", "In -2.128 1.228 3.437"], "at_the_reference": ["Sn 0.000 0.000 0.000", "P -0.001 0.001 2.540", "P 2.075 1.198 -0.849", "P 0.000 -2.397 -0.849", "P -2.076 1.198 -0.850", "In 2.087 3.665 0.017", "In 4.217 -0.025 0.017", "In -2.130 -3.640 0.017", "In 2.130 -3.640 0.017", "In -4.217 -0.024 0.016", "In -2.088 3.665 0.016", "In 2.127 -1.228 3.431", "In 2.087 1.205 -3.464", "In -2.128 -1.228 3.431", "In 0.000 -2.411 -3.464", "In -2.087 1.205 -3.465", "In 0.000 2.457 3.431"]}, "run_times": ["r²SCAN relaxation of the perfect crystal, in VASP (2 atoms): 128 s on 16 vCPUs (AMD EPYC).", "r²SCAN relaxation of a fault, with single points of it and of the perfect crystal, in VASP, 2 runs (20 to 40 atoms): 197 to 671 s each on 32 vCPUs (AMD EPYC).", "a search of a guest's sites and forms on the learned potential PET-MAD (240 atoms): 103 s on 16 vCPUs (AMD EPYC).", "r²SCAN runs of the wide cell without a guest, in VASP, 2 runs (240 atoms): 867 to 3,933 s each on 32 vCPUs (AMD EPYC).", "r²SCAN relaxation and single point of a guest at one site, in VASP, 5 runs (240 atoms): 2,057 to 4,070 s each on 32 vCPUs (AMD EPYC).", "HSE06 single points on r²SCAN's structures, in VASP, 3 runs (240 atoms): 5,901 to 8,003 s each on 32 vCPUs (AMD EPYC).", "PBEsol search for the perfect crystal's volume, in VASP (2 atoms): 20 s on 16 vCPUs (AMD EPYC).", "PBEsol single points on r²SCAN's structures, in VASP, 3 runs (240 atoms): 435 to 490 s each on 32 vCPUs (AMD EPYC, Intel Xeon)."]}